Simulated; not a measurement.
{"film": "amorphous In₂O₃", "defect": "an added H₂ molecule", "series": "H₂ molecules in amorphous In₂O₃, from site to site", "method": "Plane-wave PAW DFT in our DFT code, at the one k-point (¼, ¼, ¼) and at the film's own fixed lattice. r²SCAN found the structures, with the middle of a smooth cutoff at 330 eV in the searches and then at 540 eV. HSE06, DD-PBE0 and HISS are single points at those structures, at 510 eV. DD-PBE0 has 1/ε∞ = 0.243 of exact exchange, by the film's calculated ε∞, and HISS is a double range-separated hybrid. An even number of electrons was relaxed without spin, and then tested for a lower magnetic state in r²SCAN, but in the hybrids only at saddles with a narrow gap. \"HSE06, relaxed\" is no single point, but has each structure converged again in HSE06. At each charge DFT relaxed starting structures about the site, and for a full shell that stayed there a learned potential proposed more. The lowest form at the site was taken, which needn't be the lowest in the cell. Where hops were searched, it then settled, step by step, into any lower minimum that it reaches with its electrons kept, either over less than 0.2 eV or, if that minimum is no hop away, by a way no higher than its lowest hop. Values are for the settled form unless they say otherwise. Only intact H₂ was searched, and a split pair may lie lower. Its turning is treated as a harmonic vibration, which is crude in a wide void. A hop moves an O or H by over 1.5 Å to another site, or changes what an H is bonded to. It keeps any trapped electrons at every minimum and saddle on its way, and in r²SCAN has a barrier back of at least 0.15 eV. Its barrier is r²SCAN's highest saddle over the start, with no zero-point energy or correction for images. Where it has several, those within 0.1 eV of that one were tested too, and some lower ones, as where its prefactor is large. Its rate adds the waiting time over any of them that lengthens the wait by a quarter or more in some method. An untested one may still be the slowest. A rate is along that one way, and counts no time in any minimum but the start. A hop's end may fall further. A single hop may be undone, so these aren't the activation energies of diffusion. Climbing-image nudged elastic bands (NEBs) ran towards the likeliest neighbouring minima. A saddle was sought at each hump, and any that converged was relaxed down both sides, until saddles, or NEBs with no hump, joined the two ends, or a few rounds had run. The lowest hops found are given, with each sort of end in turn. Rates are from harmonic transition-state theory with quantum modes and no thermal expansion, times Skodje and Truhlar's tunnelling factor for a parabolic barrier. A prefactor is one saddle's rate divided by exp(−barrier/kT), so it includes the zero-point energy, which the barrier leaves out. Every method's rate has r²SCAN's prefactor, in which any other mode within 15 cm⁻¹ of zero counts as 15. The modes are the whole cell's, at the lower cutoff. Structures and charges are r²SCAN's. In, Ga and Zn count as bonded to O within 2.65, 2.35 and 2.5 Å, and to H within 2.45, 2.2 and 2.25. A bond to O is broken or made if it passes that by 0.15 Å on both sides. Coordinates are in Å from the O, the vacant site, the H or the middle of two H.", "film's_making": "The film is modelled by 7 cubic, periodic and stoichiometric cells of 180 atoms, with no surface and no hydrogen of their own. A learned potential cooled each from a melt, at 30 K/ps from 1,900 to 700 K, at no pressure. Most compositions were cooled more slowly, but those like this one then tend to crystallise. 5 more of this film's cells were dropped for beginning to crystallise. r²SCAN relaxed the cells to zero pressure, though a cube keeps a shear stress of about 1 GPa, and aged them: it put a vacancy (neutral, and +2) or a proton at each O, or a hydride beside each metal atom, relaxed, undid that and relaxed again, and kept any form that was over 0.04 eV lower with no O–O or metal–metal bond. A wider search can still find lower ones. A sputtered or ALD film isn't made so, and its structure may differ.", "known_errors": "At 34 sites r²SCAN's search was repeated with twice the effort and another seed. Of their 50 lowest barriers, 37 stayed within 0.05 eV. The rest moved by a median of 24%, and three several-fold, mostly as the defect began in another form. At the full cutoff and with opposite finite differences, 12 hops' r²SCAN prefactors moved by 0.08 of a decade (root mean square; 20%), but the harmonic approximation itself wasn't tested. Converged again in cells eight times as large, in r²SCAN at the lower cutoff, 61 barriers moved by 0.10 eV (root mean square; 12% of their mean), and most where the defect rearranges the film widely. Nine more had saddles whose filled level lay over r²SCAN's conduction edge or within 0.3 eV of it, and at least four of those ionised. Even with their electrons kept at the defect, the nine fell by 25% on average (17% in HSE06 at those structures), and two by over 75%. At the same structures, 31 r²SCAN barriers differed in VASP by 0.05 eV (root mean square; 6%). Against the RPA at the same structures, 36 barriers of defects with H were on average 12% lower in r²SCAN, and 7 to 8% in HSE06 and DD-PBE0, while HISS's scattered by 12%. For 24 of bare vacancies, the root mean square difference was 5% in HSE06 and DD-PBE0, 10% in r²SCAN and 14% in HISS.", "lab_check": "We found no measured barrier or rate that is known to be this defect's, so these values are unchecked. Models of films' anneals and transistors' drift that were built on like calculations have missed their tests against measurements.", "cell": {"atoms": "In72 O108", "side_Å": 13.46, "film's_density_g/cm³": 6.77}, "site": "cell 3, site 151, an O that was chosen beside its cell's widest void", "charges": [{"charge": "0", "start": {"hydrogen_is": "one H on metal and a hydroxyl", "hydrogen": [{"nearest_O_Å": 0.978, "next_O_Å": 2.55, "between_those_O_Å": 2.98, "nearest_O's_metals": "In at 2.16 Å (6 O), In at 2.19 Å (5 O), In at 2.63 Å (6 O)", "other_H_Å": 1.604, "Bader_charge_e": 0.58}, {"nearest_O_Å": 2.487, "its_metals": "In at 1.89 Å (5 O), In at 2.13 Å (4 O)", "other_H_Å": 1.604, "Bader_charge_e": -0.47}]}, "search": "99 relaxations at neighbouring places, 41 NEBs and 47 saddles", "ionising": "It can give electrons to the conduction band, as it becomes two hydroxyls. In r²SCAN the lowest such way found has its top 0.82 eV over the start. That is only an upper bound, and has no rate, since the band lies well over its true edge at this k-point.", "hops": [{"hop": "H moves among the metals", "saddles_on_the_way": 2, "places_move,_whichever_atoms_take_them,_by_Å": {"the hydroxyl's O": 0.46, "the proton": 0.5, "the hydride": 3.2}, "film's_change": {"furthest_move": "O by 1.34 Å", "move_over_0.5_Å": "5 O and 2 In", "bonds_broken": "4 In–O", "bonds_made": "6 In–O"}, "saddle": {"its_unstable_mode_moves_most": "H", "hydrogen": [{"nearest_O_Å": 0.969, "next_O_Å": 2.22, "between_those_O_Å": 3.02, "nearest_O's_metals": "In at 2.14 Å (6 O), In at 2.15 Å (6 O)", "other_H_Å": 2.122, "Bader_charge_e": 0.6}, {"nearest_O_Å": 2.341, "its_metals": "In at 1.98 Å (5 O), In at 2.06 Å (4 O)", "other_H_Å": 2.122, "Bader_charge_e": -0.44}], "atoms_within_3.5_Å_of_the_moving_H_xyz": "H 0.00 0.00 0.00; In -1.45 -1.02 0.88; In 0.49 1.62 1.18; H 1.85 -1.03 0.10; O 2.22 -0.33 0.66; O -1.42 1.05 1.67; O -2.58 -0.32 -0.89; O 0.03 -1.32 -2.68; O -1.41 -2.93 -0.03; O 2.22 2.55 0.59; O -0.94 -2.02 2.67", "imaginary_wavenumber_cm⁻¹": 78}, "end": {"hydrogen_is": "one H on metal and a hydroxyl", "hydrogen": [{"nearest_O_Å": 0.97, "next_O_Å": 2.36, "between_those_O_Å": 3.15, "nearest_O's_metals": "In at 2.24 Å (6 O), In at 2.25 Å (6 O), In at 2.46 Å (5 O)", "other_H_Å": 3.007, "Bader_charge_e": 0.58}, {"nearest_O_Å": 2.704, "its_metals": "In at 1.86 Å (5 O)", "other_H_Å": 3.007, "Bader_charge_e": -0.47}]}, "end_over_the_start_eV": {"r²SCAN": 0.04, "HSE06": 0.35, "DD-PBE0": 0.33, "HISS": 0.64, "HSE06, relaxed": 0.35}, "barrier_eV": {"r²SCAN": 0.51, "HSE06": 0.76, "DD-PBE0": 0.75, "HISS": 1.04, "HSE06, relaxed": 0.75}, "barrier's_range_across_methods": {"eV": 0.53, "percent_of_their_mean": 69}, "zero-point_change_eV": -0.11, "rates": {"100 °C": {"prefactor_THz": 770.0, "log10_of_the_rate_per_second": {"r²SCAN": 8.0, "HSE06": 4.6, "DD-PBE0": 4.7, "HISS": 0.9, "HSE06, relaxed": 4.8}, "range_in_decades": 7.1, "H's_rate_over_D's": 1.2}, "250 °C": {"prefactor_THz": 490.0, "log10_of_the_rate_per_second": {"r²SCAN": 9.8, "HSE06": 7.3, "DD-PBE0": 7.4, "HISS": 4.7, "HSE06, relaxed": 7.5}, "range_in_decades": 5.1, "H's_rate_over_D's": 1.1}, "400 °C": {"prefactor_THz": 400.0, "log10_of_the_rate_per_second": {"r²SCAN": 10.8, "HSE06": 8.9, "DD-PBE0": 9.0, "HISS": 6.8, "HSE06, relaxed": 9.0}, "range_in_decades": 4.0, "H's_rate_over_D's": 1.1}}}, {"hop": "the proton moves to another O", "saddles_on_the_way": 3, "places_move,_whichever_atoms_take_them,_by_Å": {"the hydroxyl's O": 4.07, "the proton": 2.37, "the hydride": 0.31}, "film's_change": {"furthest_move": "O by 1.32 Å", "move_over_0.5_Å": "3 O and 1 In", "bonds_broken": "5 In–O", "bonds_made": "4 In–O"}, "saddle": {"its_unstable_mode_moves_most": "H", "hydrogen": [{"nearest_O_Å": 2.237, "its_metals": "In at 1.97 Å (5 O)", "other_H_Å": 0.936, "Bader_charge_e": -0.35}, {"nearest_O_Å": 1.304, "next_O_Å": 2.71, "between_those_O_Å": 3.3, "nearest_O's_metals": "In at 2.22 Å (6 O), In at 2.23 Å (6 O), In at 2.43 Å (6 O)", "other_H_Å": 0.936, "Bader_charge_e": 0.36}], "atoms_within_3.5_Å_of_the_moving_H_xyz": "H 0.00 0.00 0.00; H 0.14 0.05 0.92; O -0.10 -0.16 -1.29; In -1.53 0.01 1.96; In -1.24 -2.06 -1.06; O -1.61 -1.91 1.07; O -2.68 0.71 0.17; In 2.28 0.24 -1.58; In -1.96 0.91 -1.92; O 2.49 -1.44 -0.44; O 2.01 1.19 1.87; O -1.18 2.10 2.18; O 0.34 -3.32 -0.30; In 0.15 -2.90 1.80", "imaginary_wavenumber_cm⁻¹": 738}, "end": {"hydrogen_is": "one H on metal and a hydroxyl", "hydrogen": [{"nearest_O_Å": 2.366, "its_metals": "In at 1.81 Å (5 O)", "other_H_Å": 1.432, "Bader_charge_e": -0.41}, {"nearest_O_Å": 1.005, "next_O_Å": 2.78, "between_those_O_Å": 3.03, "nearest_O's_metals": "In at 2.29 Å (6 O), In at 2.29 Å (6 O), In at 2.50 Å (6 O)", "other_H_Å": 1.432, "Bader_charge_e": 0.55}]}, "end_over_the_start_eV": {"r²SCAN": 0.32, "HSE06": 0.53, "DD-PBE0": 0.52, "HISS": 0.77, "HSE06, relaxed": 0.51}, "barrier_eV": {"r²SCAN": 0.52, "HSE06": 0.81, "DD-PBE0": 0.8, "HISS": 1.09, "HSE06, relaxed": 0.8}, "barrier's_range_across_methods": {"eV": 0.57, "percent_of_their_mean": 71}, "zero-point_change_eV": -0.17, "rates": {"100 °C": {"prefactor_THz": 1100.0, "log10_of_the_rate_per_second": {"r²SCAN": 8.0, "HSE06": 4.1, "DD-PBE0": 4.2, "HISS": 0.3, "HSE06, relaxed": 4.2}, "range_in_decades": 7.7, "H's_rate_over_D's": 2.7}, "250 °C": {"prefactor_THz": 350.0, "log10_of_the_rate_per_second": {"r²SCAN": 9.5, "HSE06": 6.7, "DD-PBE0": 6.8, "HISS": 4.0, "HSE06, relaxed": 6.8}, "range_in_decades": 5.5, "H's_rate_over_D's": 2.1}, "400 °C": {"prefactor_THz": 200.0, "log10_of_the_rate_per_second": {"r²SCAN": 10.4, "HSE06": 8.2, "DD-PBE0": 8.3, "HISS": 6.1, "HSE06, relaxed": 8.3}, "range_in_decades": 4.3, "H's_rate_over_D's": 1.9}}}, {"hop": "from one H on metal and a hydroxyl to H₂", "saddles_on_the_way": 3, "H_moves_Å": [1.85, 3.7], "film's_change": {"furthest_move": "O by 1.30 Å", "move_over_0.5_Å": "3 O and 2 In", "bonds_broken": "4 In–O", "bonds_made": "4 In–O"}, "saddle": {"its_unstable_mode_moves_most": "H", "hydrogen": [{"nearest_O_Å": 1.627, "its_metals": "In at 2.42 Å (5 O)", "other_H_Å": 0.773, "Bader_charge_e": 0.15}, {"nearest_O_Å": 1.952, "its_metals": "In at 2.10 Å (6 O)", "other_H_Å": 0.773, "Bader_charge_e": -0.17}], "atoms_within_3.5_Å_of_the_moving_H_xyz": "H 0.00 0.00 0.00; H -0.49 0.43 0.41; O 0.04 -1.58 -1.14; In -0.40 0.26 -2.04; O -0.71 1.42 1.69; In 0.89 -2.38 0.58; In 0.77 2.49 0.56; O -0.72 -1.77 1.95; O 1.97 -0.88 1.69; O 0.05 2.34 -1.46; In 0.46 0.08 2.85; O 2.58 1.65 -0.22; O 1.73 0.34 -2.54; In 3.15 -0.21 -0.98; O -2.68 -0.10 -1.95", "imaginary_wavenumber_cm⁻¹": 321}, "end": {"hydrogen_is": "H₂", "hydrogen": [{"nearest_O_Å": 2.073, "its_metals": "In at 2.37 Å (5 O), In at 2.38 Å (6 O)", "other_H_Å": 0.749, "Bader_charge_e": 0.01}, {"nearest_O_Å": 2.128, "its_metals": "In at 2.30 Å (5 O), In at 2.45 Å (5 O)", "other_H_Å": 0.749, "Bader_charge_e": -0.04}]}, "end_over_the_start_eV": {"r²SCAN": 0.99, "HSE06": 1.22, "DD-PBE0": 1.21, "HISS": 1.39, "HSE06, relaxed": 1.22}, "barrier_eV": {"r²SCAN": 1.17, "HSE06": 1.39, "DD-PBE0": 1.39, "HISS": 1.57, "HSE06, relaxed": 1.39}, "barrier's_range_across_methods": {"eV": 0.4, "percent_of_their_mean": 29}, "zero-point_change_eV": -0.09, "rates": {"100 °C": {"prefactor_THz": 70.0, "log10_of_the_rate_per_second": {"r²SCAN": -2.0, "HSE06": -5.0, "DD-PBE0": -4.9, "HISS": -7.4, "HSE06, relaxed": -4.9}, "range_in_decades": 5.4, "H's_rate_over_D's": 1.6}, "250 °C": {"prefactor_THz": 47.0, "log10_of_the_rate_per_second": {"r²SCAN": 2.4, "HSE06": 0.2, "DD-PBE0": 0.3, "HISS": -1.5, "HSE06, relaxed": 0.3}, "range_in_decades": 3.9, "H's_rate_over_D's": 1.5}, "400 °C": {"prefactor_THz": 40.0, "log10_of_the_rate_per_second": {"r²SCAN": 4.8, "HSE06": 3.2, "DD-PBE0": 3.2, "HISS": 1.8, "HSE06, relaxed": 3.2}, "range_in_decades": 3.0, "H's_rate_over_D's": 1.4}}}]}], "note_on_the_runs": "A run of rough relaxations has up to four, with the time of all and the steps of the longest.", "run_times": ["rough r²SCAN relaxations of a search, in our DFT code, 27 runs (182 atoms): 105 to 760 s each on 8 vCPUs (AMD EPYC).", "rough r²SCAN bands, with their saddles and descents, in our DFT code, 41 runs (182 atoms): 231 to 3,295 s each on 8 vCPUs (AMD EPYC).", "r²SCAN saddle search and single point, in our DFT code, 4 runs (182 atoms): 357 to 691 s each on 8 vCPUs (AMD EPYC).", "single points in HSE06, DD-PBE0, HISS, with the search for lower states, in our DFT code, 6 runs (182 atoms): 38 to 42 s each on one H200.", "HSE06 saddle search and single point, in our DFT code, 3 runs (182 atoms): 33 to 45 s each on one H200.", "r²SCAN relaxation and single point, in our DFT code, 3 runs (182 atoms): 200 to 292 s each on 8 vCPUs (AMD EPYC).", "HSE06 relaxation and single point, in our DFT code, 3 runs (182 atoms): 21 to 29 s each on one H200.", "the whole cell's rough r²SCAN force constants, by finite differences, in our DFT code, 4 runs (182 atoms): 213 to 238 s each on one H200.", "the whole cell's rough r²SCAN force constants, by finite differences, in our DFT code (182 atoms): 248 s on one H100.", "single points in r²SCAN, HSE06, DD-PBE0, HISS, with the search for lower states, in our DFT code, 2 runs (182 atoms): 47 to 66 s each on one H100."]}